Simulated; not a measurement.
{"film": "amorphous In–Ga–Zn oxide (In:Ga:Zn = 5:1:3)", "defect": "a doubly ionised oxygen vacancy", "series": "Oxygen vacancies in whole cells of amorphous In–Ga–Zn oxides, from film to film", "method": "Plane-wave PAW DFT in our DFT code, at the one k-point (¼, ¼, ¼) and at the film's own fixed lattice. r²SCAN found the structures, with the middle of a smooth cutoff at 330 eV in the searches and then at 540 eV. HSE06, DD-PBE0 and HISS are single points at those structures, at 510 eV. DD-PBE0 has 1/ε∞ = 0.255 of exact exchange, by the film's calculated ε∞, and HISS is a double range-separated hybrid. An even number of electrons was relaxed without spin, and then tested for a lower magnetic state in r²SCAN, but not in the hybrids. \"HSE06, relaxed\" has each structure converged again in HSE06. The search alone was at the k-point (½, ½, ½). A site is named by the metals about its O in the perfect film. A vacancy's site is the O's place that is left over when all O are matched to those by the least movement. The vacancy was relaxed at every O, and again with each near O halfway into it. Further starts came from a learned potential, which relaxed nine hard shakes at every O, and annealed the 16 lowest sites for 16 ps at up to 900 K. The neutral vacancy was relaxed at every O and about the lowest ionised forms, with metals drawn together, but had no anneal of its own, which may raise the level. A neutral form counts only if it keeps its electrons, though one that gives them to the conduction band may lie lower. A minimum or a hop wasn't kept if its atoms that move over 0.5 Å (16 or more, for a neutral form) form a chain across the cell, and so join their own images. A glass can relax for good when it's disturbed. So at low or limiting minima the defect was undone and the film relaxed, and any gain of over 0.05 eV was added back there, and at each minimum that is nearer to that film than to the first. That test can miss a gain, so a low site may still owe some of its depth to one. It can also find a gain that a form hadn't taken, which puts that form too high. A vacancy's O was put back in its own place and in other holes, 24 of them for the lowest sites. Hops between those minima were then tried in rounds, the likeliest to carry the flow first, by nudged elastic bands, and each saddle was converged and relaxed down both sides. It gets the lesser of their gains, and lies no lower than either. A converged elastic band also joins its own ends, at its top, and a low one that failed to was run longer, with twice the images. A band can step over a narrow saddle or a gain, or pass through a minimum or a hop that spans the cell, and so may join its ends too low. A minimum's chain across the cell was counted from the first film. But once the search had ended, up to two refused minima of charge +2 were tested further, if they lay over 0.05 eV under the lowest and had no chain as counted from a film that had relaxed for good. Each was kept if it stayed that low after more tests for a gain, and also after allowing for its change against plain vacancies in a cell four times as large. A gain that those tests found was also added back at any kept minimum that is nearer to its film than to every earlier one. The long-range barrier is the top of the lowest way that was found from a site to its own periodic image, over the cell's lowest site, without the zero-point energy. The diffusivity D is that of one defect in equilibrium on the whole periodic network, as the mean of three axes. The search aims at the lowest way in any direction, so D is often that of one channel, which repeats from cell to cell. Rates are from harmonic transition-state theory with quantum modes and no thermal expansion, times Skodje and Truhlar's tunnelling factor for a parabolic barrier. A prefactor is one saddle's rate divided by exp(−barrier/kT), so it includes the zero-point energy, which the barrier leaves out. Every method's rate has r²SCAN's prefactor, in which any other mode within 15 cm⁻¹ of zero counts as 15. The modes are the whole cell's, at the search's settings. A site's share of the time includes its vibrations' free energy, and a rate from the lowest site counts only for that site's share. Only the sites and saddles that matter most were converged at 540 eV, and have their own hybrids and modes. The rest keep the search's energies, moved as those moved on average, though a hybrid can reorder them by a few tenths of an eV. A linear fit of ours, of the hybrids' energies to interatomic distances, then picked any further minima of charge +2 that a hybrid might put under the lowest, and up to three of those were converged too. One was passed over if it lay in another relaxed film, or if its own or a neighbour's undoing showed a gain in r²SCAN, or by that fit one of over half its depth in a hybrid. No value is the fit's. It also picked saddles to converge, where their assumed heights made a hybrid's way across seem too low or too high. A step's free energy is never taken as lower than that of either end. Where unconverged minima more than halved D in that way, the weightiest were converged too. A missed hop would make D too low, and a missed deeper site too high. A real film also has rarer and deeper sites than one cell, and other defects that trap, so fewer defects should move more slowly there. A formation energy has the Fermi level at the same method's conduction edge, with the atoms at rest, counts O from ½O₂ and H from ½H₂, and has Kumagai and Oba's correction for a charge's images, as the mean over the cell's converged structures at that charge. The level is the Fermi level at which the lowest forms that were found at the two charges tie, wherever they lie in the cell. It's counted from that edge, so one in the gap is negative. D is the vacancy's, as the net flow of O that it carries, and not a tracer's. D at the edge is for the Fermi level at the conduction edge, if the ionised vacancy freely becomes the cell's lowest neutral one, which is assumed not to move. That one's hops would raise it, and a lower neutral form would lower it. It leaves out the charge +1, and the change in vibrations between those two. In, Ga and Zn count as bonded to O within 2.65, 2.35 and 2.5 Å, and to H within 2.45, 2.2 and 2.25. A bond to O is broken or made if it passes that by 0.15 Å on both sides.", "film's_making": "The film is modelled by 6 cubic, periodic and stoichiometric cells of 168 atoms, with no surface and no hydrogen of their own. A learned potential cooled each from a melt, at 10 K/ps from 1,900 to 700 K, at no pressure. 2 more of this film's cells were dropped for beginning to crystallise. r²SCAN relaxed the cells to zero pressure, though a cube keeps a shear stress of about 1 GPa, and aged them: it put a vacancy (neutral, and +2) or a proton at each O, or a hydride beside each metal atom, relaxed, undid that and relaxed again, and kept any form that was over 0.04 eV lower with no O–O or metal–metal bond. A wider search can still find lower ones. A sputtered or ALD film isn't made so, and its structure may differ.", "known_errors": "An ionised vacancy's change fills much of so small a cell, so one cell's figures are rough. In six cells of different compositions, r²SCAN's search went on with more starts at every O, about 65% more hops and a longer anneal at 1,000 K. That found a lower way across in three, by 0.10 to 0.32 eV, and moved the barrier by 0.13 eV (root mean square; 9%) and D at 300 °C by 0.9 of a decade. In 12 cells the lowest site and the two weightiest saddles were converged again in a cell eight times as large, in r²SCAN at the lower cutoff and with no new search. The heights of 19 saddles moved by 0.27 eV (root mean square; 19% of the mean barrier), and by up to 0.8, while 5 didn't converge. None of those cells was of lowered density. A minimum that is nearer to several relaxed films than to the first takes the greatest of their gains, which may be too much. At the search's own sites every method takes r²SCAN's gain, which the lowest has in about a third of the cells. Some of a site's depth in a hybrid may be a gain of the film's that r²SCAN lacks. The remaining tests were of single hops in such films. At the full cutoff and with opposite finite differences, 12 hops' r²SCAN prefactors moved by 0.08 of a decade (root mean square; 20%), but the harmonic approximation itself wasn't tested. At the same structures, 31 r²SCAN barriers differed in VASP by 0.05 eV (root mean square; 6%). Against the RPA at the same structures, 36 barriers of defects with H were on average 12% lower in r²SCAN, and 7 to 8% in HSE06 and DD-PBE0, while HISS's scattered by 12%. For 24 of bare vacancies, the root mean square difference was 5% in HSE06 and DD-PBE0, 10% in r²SCAN and 14% in HISS.", "lab_check": "We found no measured barrier or rate that is known to be this defect's, so these values are unchecked. Models of films' anneals and transistors' drift that were built on like calculations have missed their tests against measurements.", "cell": {"name": "cell 3", "atoms": "In40 Ga8 Zn24 O96", "side_Å": 12.96, "film's_density_g/cm³": 6.31, "defects_per_cm³": "5e+20"}, "search": "685 relaxations and 630 tried hops gave 439 minima and 322 saddles that were kept. Of those, 7 sites and 9 tops were converged at 540 eV and kept, which in r²SCAN at 300 °C have 97% of the defect's time and 92% of the resistance. The main ones are given.", "lowest_sites": [{"site": "O 135 (InZn2)", "film's_change": {"furthest_move": "Zn by 1.33 Å", "move_over_0.5_Å": "3 Zn, 5 O and 2 In", "bonds_broken": "4 In–O and 3 Zn–O", "bonds_made": "4 In–O and 5 Zn–O"}, "over_the_lowest_eV": {"r²SCAN": 0.0, "HSE06": 0.0, "DD-PBE0": 0.0, "HISS": 0.0, "HSE06, relaxed": 0.0}, "share_of_the_defect's_time_in_r²SCAN": {"100 °C": "53%", "400 °C": "27%"}}, {"site": "O 135 (InZn2)", "film's_change": {"furthest_move": "Zn by 1.28 Å", "move_over_0.5_Å": "3 Zn and 4 O", "bonds_broken": "2 In–O and 3 Zn–O", "bonds_made": "2 In–O and 5 Zn–O"}, "over_the_lowest_eV": {"r²SCAN": 0.04, "HSE06": 0.08, "DD-PBE0": 0.08, "HISS": 0.11, "HSE06, relaxed": 0.08}, "share_of_the_defect's_time_in_r²SCAN": {"100 °C": "31%", "400 °C": "28%"}}, {"site": "O 135 (InZn2)", "film's_change": {"furthest_move": "Zn by 1.27 Å", "move_over_0.5_Å": "3 Zn and 5 O", "bonds_broken": "2 In–O and 3 Zn–O", "bonds_made": "2 In–O and 6 Zn–O"}, "over_the_lowest_eV": {"r²SCAN": 0.12, "HSE06": 0.18, "DD-PBE0": 0.19, "HISS": 0.28, "HSE06, relaxed": 0.18}, "share_of_the_defect's_time_in_r²SCAN": {"100 °C": "14%", "400 °C": "31%"}}], "lowest_way_across_in_r²SCAN": {"steps": 6, "sites": "O 166 (InGaZn2), O 123 (In2Ga), O 135 (InZn2), O 77 (InZn3), O 166 (InGaZn2)"}, "limiting_steps": [{"step": "O moves into the vacancy", "top": "a saddle", "sites": ["InZn3", "InGaZn2"], "O_moves_Å": 2.09, "film's_change": {"furthest_move": "O by 2.09 Å", "move_over_0.5_Å": "3 O and 2 Zn", "bonds_broken": "1 In–O, 1 Ga–O and 1 Zn–O", "bonds_made": "2 In–O and 2 Zn–O"}, "moving_O's_metals": "Zn at 1.95 Å (3 O), Zn at 1.96 Å (4 O), In at 2.36 Å (6 O)", "atoms_within_3.5_Å_of_the_moving_O_xyz": "O 0.00 0.00 0.00; Zn 1.36 -0.52 -1.30; Zn 0.32 1.88 0.45; In -2.04 -1.03 -0.59; In 0.06 -1.23 2.44; O -0.91 -2.45 0.95; O 1.61 -2.38 -0.99; O -2.93 0.26 0.75; Ga 0.03 -3.17 -0.58; O 0.89 2.96 -1.15; O -1.21 2.83 1.22; O 2.01 0.70 -2.54; O 2.23 2.17 1.28; Zn -0.64 2.61 -2.13; Zn -2.22 1.36 2.29; O -1.36 -2.69 -1.72", "imaginary_wavenumber_cm⁻¹": 60, "over_the_lowest_site_eV": {"r²SCAN": 1.62, "HSE06": 1.73, "DD-PBE0": 1.73, "HISS": 1.79, "HSE06, relaxed": 1.71}, "prefactor_from_r²SCAN's_lowest_site_THz": {"100 °C": 320.0, "200 °C": 340.0, "300 °C": 350.0, "400 °C": 360.0}, "share_of_the_network's_resistance_in_r²SCAN": {"100 °C": "60%", "400 °C": "41%"}, "sets_the_barrier_in": ["r²SCAN"]}, {"step": "O moves into the vacancy", "top": "a saddle", "sites": ["In2Zn2", "In3Ga"], "O_moves_Å": 1.81, "film's_change": {"furthest_move": "O by 1.81 Å", "move_over_0.5_Å": "4 O, 1 Ga, 1 Zn and 1 In", "bonds_broken": "1 In–O, 1 Ga–O and 3 Zn–O", "bonds_made": "2 In–O, 1 Ga–O and 3 Zn–O"}, "moving_O's_metals": "In at 2.04 Å (6 O), Zn at 2.10 Å (4 O), In at 2.11 Å (5 O)", "atoms_within_3.5_Å_of_the_moving_O_xyz": "O 0.00 0.00 0.00; In -1.74 -0.51 0.93; Zn -0.23 1.77 -1.11; In 1.80 0.56 0.94; Ga 1.20 -0.94 -2.02; O 2.53 -0.28 -0.83; O 0.51 0.79 -2.56; O 1.08 2.52 0.28; Zn -0.82 2.52 1.33; O 2.04 -1.61 1.66; O -1.71 1.10 2.36; O -2.65 -1.55 -0.67; O -0.39 -1.72 -2.67; O -1.31 -2.55 1.67; O -1.57 2.97 -0.47", "imaginary_wavenumber_cm⁻¹": 98, "over_the_lowest_site_eV": {"r²SCAN": 1.61, "HSE06": 1.62, "DD-PBE0": 1.63, "HISS": 1.71, "HSE06, relaxed": 1.61}, "prefactor_from_r²SCAN's_lowest_site_THz": {"100 °C": 150.0, "200 °C": 160.0, "300 °C": 160.0, "400 °C": 160.0}, "share_of_the_network's_resistance_in_r²SCAN": {"100 °C": "23%", "400 °C": "20%"}, "sets_the_barrier_in": ["HSE06", "DD-PBE0", "HISS", "HSE06, relaxed"]}, {"step": "the film rearranges about the defect", "top": "a saddle", "sites": ["InGaZn2"], "O_moves_Å": 0.68, "film's_change": {"furthest_move": "Zn by 1.18 Å", "move_over_0.5_Å": "1 Zn and 3 O", "bonds_broken": "1 In–O and 1 Zn–O", "bonds_made": "2 In–O and 2 Zn–O"}, "moving_O's_metals": "Ga at 1.85 Å (4 O), In at 2.05 Å (4 O), Zn at 2.40 Å (5 O), In at 2.62 Å (6 O), In at 2.63 Å (6 O)", "atoms_within_3.5_Å_of_the_moving_O_xyz": "O 0.00 0.00 0.00; Ga -1.38 -1.08 -0.59; In -0.29 0.96 1.78; Zn 1.99 0.26 -1.31; In 0.96 -2.25 0.93; In -0.53 1.43 -2.14; O 2.44 -1.16 0.02; O -2.18 0.14 -1.70; O -0.28 -2.56 -1.03; O 0.69 -0.26 -2.75; O -0.82 2.75 0.76; O -0.38 -1.63 2.54; O -2.35 0.86 1.94; O 1.39 2.25 -1.75; O -2.56 -1.84 0.57; O 2.21 1.96 1.28", "imaginary_wavenumber_cm⁻¹": 70, "over_the_lowest_site_eV": {"r²SCAN": 1.48, "HSE06": 1.51, "DD-PBE0": 1.51, "HISS": 1.48, "HSE06, relaxed": 1.5}, "prefactor_from_r²SCAN's_lowest_site_THz": {"100 °C": 140.0, "200 °C": 170.0, "300 °C": 180.0, "400 °C": 190.0}, "share_of_the_network's_resistance_in_r²SCAN": {"100 °C": "2%", "400 °C": "9%"}}], "long-range_barrier_eV": {"r²SCAN": 1.62, "HSE06": 1.62, "DD-PBE0": 1.63, "HISS": 1.71, "HSE06, relaxed": 1.61}, "its_range_across_methods": {"eV": 0.1, "percent_of_their_mean": 6}, "that_barrier_plus_the_lowest_site's_formation_energy_eV": {"r²SCAN": 2.9, "HSE06": 3.0, "DD-PBE0": 3.67, "HISS": 4.12, "HSE06, relaxed": 3.09}, "plainly_relaxed_vacancies_over_the_lowest_site_in_r²SCAN_eV": {"least": 0.11, "median": 1.81}, "level_(+2/0)_between_the_lowest_forms,_from_the_conduction_edge_eV": {"r²SCAN": 0.82, "HSE06": 0.64, "DD-PBE0": 0.32, "HISS": 0.3, "HSE06, relaxed": 0.59}, "diffusivity": {"100 °C": {"log10_of_D_in_cm²/s": {"r²SCAN": -21.7, "HSE06": -22.1, "DD-PBE0": -22.2, "HISS": -23.2, "HSE06, relaxed": -21.8}, "range_in_decades": 1.4, "log10_of_D_at_the_edge": "the same"}, "200 °C": {"log10_of_D_in_cm²/s": {"r²SCAN": -17.2, "HSE06": -17.4, "DD-PBE0": -17.5, "HISS": -18.3, "HSE06, relaxed": -17.3}, "range_in_decades": 1.1, "log10_of_D_at_the_edge": "the same"}, "300 °C": {"log10_of_D_in_cm²/s": {"r²SCAN": -14.3, "HSE06": -14.5, "DD-PBE0": -14.5, "HISS": -15.1, "HSE06, relaxed": -14.3}, "range_in_decades": 0.8, "log10_of_D_at_the_edge": "the same"}, "400 °C": {"log10_of_D_in_cm²/s": {"r²SCAN": -12.2, "HSE06": -12.4, "DD-PBE0": -12.4, "HISS": -12.9, "HSE06, relaxed": -12.3}, "range_in_decades": 0.7, "log10_of_D_at_the_edge": "the same"}}, "Arrhenius_fit_of_D": {"activation_energy_eV": {"r²SCAN": 1.58, "HSE06": 1.61, "DD-PBE0": 1.62, "HISS": 1.7, "HSE06, relaxed": 1.59}, "log10_of_D0_in_cm²/s": {"r²SCAN": -0.4, "HSE06": -0.3, "DD-PBE0": -0.3, "HISS": -0.1, "HSE06, relaxed": -0.3}}, "notes": ["The defect was undone at 41 minima of charge +2, and the film gained under 0.05 eV at each."], "run_times": ["rough r²SCAN relaxations of a search, in our DFT code, 144 runs (168 atoms): 59 to 1,003 s each on 4 vCPUs (AMD EPYC, Intel Xeon).", "rough r²SCAN searches for saddles, from guesses or nudged elastic bands, with their descents, in our DFT code, 360 runs (167 atoms): 148 to 5,204 s each on 4 vCPUs (AMD EPYC, Intel Xeon).", "rough r²SCAN nudged elastic bands with twice the images, and their saddles and descents, in our DFT code (167 atoms): 1,842 s on 8 vCPUs (Intel Xeon).", "r²SCAN relaxation and single point, in our DFT code, 7 runs (167 atoms): 189 to 553 s each on 8 vCPUs (AMD EPYC, Intel Xeon).", "single points in HSE06, DD-PBE0, HISS, with the search for lower states, in our DFT code, 16 runs (167 atoms): 40 to 68 s each on one H100.", "HSE06 relaxation and single point, in our DFT code, 7 runs (167 atoms): 22 to 46 s each on one H100.", "the whole cell's rough r²SCAN force constants, by finite differences, in our DFT code, 16 runs (167 atoms): 132 to 197 s each on one H100.", "r²SCAN saddle search and single point, in our DFT code, 9 runs (167 atoms): 243 to 565 s each on 8 vCPUs (AMD EPYC, Intel Xeon).", "HSE06 saddle search and single point, in our DFT code, 9 runs (167 atoms): 28 to 48 s each on one H100.", "the molecule O₂ in each method, in our DFT code (2 atoms): 43 s on one H200."]}